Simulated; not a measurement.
{"formula": "Ra2InNbO6", "space_group": "Fm-3m", "property": "effective masses", "method": {"name": "r²SCAN without spin–orbit coupling or phonons, as the bare bands' conductivity masses, averaged over each edge's carriers at 300 K", "program": "The DFT code and BoltzTraP2 26.3.1", "known_error": "In our tests against HSE06 with spin–orbit coupling, r²SCAN's mean masses were 8% off for the electrons of 12 semiconductors and 13% off for the holes of nine, which were mostly too light."}, "notes": ["The distance to the next band is the least at one k-point, among the states within 0.1 eV of the edge.", "The remaining notes are on the crystal's structure and ground state.", "Nearly all the compounds of Ra from which the hull is built are copies of like elements' compounds, so a missing competing phase is likelier than usual.", "In a wide-gap oxide of Ti, V, Nb, Ta, Mo or W, the gap in r²SCAN is typically 0 to 15% below the measured edge of absorption, by our tests."], "values": {"electron_mass_mₑ": 2.4, "electron_density_of_states_mass_mₑ": 5.4, "effective_density_of_conduction_states_at_300_K_per_cm3": 3.1e+20, "conduction_bottom_at": "X", "distance_to_the_next_conduction_band_eV": 0.27, "hole_mass_mₑ": 2.4, "hole_density_of_states_mass_mₑ": 10, "effective_density_of_valence_states_at_300_K_per_cm3": 8.5e+20, "valence_top_at": "Γ", "distance_to_the_next_valence_band_eV": 0.0}, "structure": {"cell": {"a": 8.398}, "sites": [["Ra", "8c", 0.25, 0.25, 0.25], ["In", "4a", 0, 0, 0], ["Nb", "4b", 0.5, 0.5, 0.5], ["O", "24e", 0.2613, 0, 0]], "relaxed_in": "r²SCAN", "starting_structure": "a guess, made by putting other elements into another crystal's structure, with its cell estimated from like compounds, by learned potentials and a fit to DFT's volumes"}, "ground_state": {"method": "r²SCAN", "program": "dft", "energy_above_hull_meV_per_atom": 0, "magnetic_order": "none"}, "notes_on_the_results": {"notes": ["Three bands meet at the valence top, to within 5 meV."]}, "run_times": {"this_property": ["r²SCAN single point with band energies, 4 runs (10 atoms, 4×4×4 k-mesh): from 5 s (bands at 20 k-points) to 9 s (bands at 116 k-points) on 4 vCPUs, summing to 27 s.", "r²SCAN single point with band energies, 3 runs (10 atoms, 4×4×4 k-mesh): from 12 s (bands at 247 k-points) to 17 s (bands at 320 k-points) on 16 vCPUs (Intel Xeon), summing to 41 s.", "BoltzTraP2, band interpolation and Boltzmann transport (10 atoms, 9 bands, 396 irreducible k-points): 16 s on 4 vCPUs (AMD EPYC).", "Together these used 14 vCPU-minutes."]}}